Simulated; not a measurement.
{"series": "The 180° wall on (100), with the tetragonal pattern kept and the polar layers in register, moving so that each oxygen stays within its own tetrahedron of cations, in bulk HfO₂ that is strained across its polar axis", "what_changes": "the strain along a", "about": "These values are gathered from the members' own records, and the series may have further members that aren't given here. A pair of members is compared in the methods that have both. The methods disagree on it if two put it in opposite orders, each by more than any stated margin, and it's otherwise too close to tell if one is within that margin. Signs are counted likewise. A percentage is null where the mean size is within the margin. Agreement between methods doesn't show that they're right.", "quantities": [{"quantity": "the wall's energy, in mJ/m²", "methods_and_checks": ["Plane-wave PAW DFT at 0 K in the DFT code. r²SCAN+rVV10, r²SCAN and PBEsol each have their own structures, and the LDA and HSE06 are single points on the first's, scaled to their own lattices. No directly measured wall energy was found to check these against."], "members": [{"member": "−1.5%", "r²SCAN+rVV10": 273.5, "r²SCAN": 248.8, "PBEsol": 236.0, "LDA": 256.4, "HSE06": 220.3}, {"member": "0%", "r²SCAN+rVV10": 275.9, "r²SCAN": 247.8, "PBEsol": 239.3, "LDA": 265.4, "HSE06": 219.9}, {"member": "+1.5%", "r²SCAN+rVV10": 273.0, "r²SCAN": 241.4, "PBEsol": 238.2, "LDA": 271.3, "HSE06": 215.1}, {"member": "+3%", "r²SCAN+rVV10": 262.0, "r²SCAN": 228.2, "PBEsol": 230.8, "LDA": 272.2, "HSE06": 204.5}], "agreement": {"margin": 2.0, "all methods": {"on_each_member's_sign": {"agree": 4, "disagree": 0}, "on_each_pair's_order": {"agree": 0, "disagree": 4, "too_close_to_tell": 2}}, "r²SCAN against r²SCAN+rVV10": {"on_each_member's_sign": {"agree": 4, "disagree": 0}, "on_each_pair's_order": {"agree": 4, "disagree": 0, "too_close_to_tell": 2}, "mean_difference": -29.5, "mean_absolute_difference_as_percent_of_the_mean_size": 10.9, "mean_absolute_difference_in_changes_between_members_as_percent_of_their_mean_size": 73.0}, "PBEsol against r²SCAN+rVV10": {"on_each_member's_sign": {"agree": 4, "disagree": 0}, "on_each_pair's_order": {"agree": 4, "disagree": 0, "too_close_to_tell": 2}, "mean_difference": -35.0, "mean_absolute_difference_as_percent_of_the_mean_size": 12.9, "mean_absolute_difference_in_changes_between_members_as_percent_of_their_mean_size": 49.1}, "LDA against r²SCAN+rVV10": {"on_each_member's_sign": {"agree": 4, "disagree": 0}, "on_each_pair's_order": {"agree": 1, "disagree": 3, "too_close_to_tell": 2}, "mean_difference": -4.78, "mean_absolute_difference_as_percent_of_the_mean_size": 3.6, "mean_absolute_difference_in_changes_between_members_as_percent_of_their_mean_size": 214.9}, "HSE06 against r²SCAN+rVV10": {"on_each_member's_sign": {"agree": 4, "disagree": 0}, "on_each_pair's_order": {"agree": 4, "disagree": 0, "too_close_to_tell": 2}, "mean_difference": -56.1, "mean_absolute_difference_as_percent_of_the_mean_size": 20.7, "mean_absolute_difference_in_changes_between_members_as_percent_of_their_mean_size": 37.0}}}, {"quantity": "the barrier to one step of the whole wall, in mJ/m²", "methods_and_checks": ["Plane-wave PAW DFT at 0 K in the DFT code. r²SCAN+rVV10, r²SCAN and PBEsol each have their own structures, and the LDA and HSE06 are single points on the first's, scaled to their own lattices. These barriers are for a periodic cell, and none has been checked against a measurement. In AlN eight defects' effects on one changed by 100% of their mean size, on average, in a cell of twice the area."], "members": [{"member": "−1.5%", "r²SCAN+rVV10": 98.3, "r²SCAN": 102.7, "PBEsol": 103.1, "LDA": 101.4, "HSE06": 105.1}, {"member": "0%", "r²SCAN+rVV10": 112.8, "r²SCAN": 116.1, "PBEsol": 117.4, "LDA": 119.0, "HSE06": 118.9}, {"member": "+1.5%", "r²SCAN+rVV10": 122.1, "r²SCAN": 121.9, "PBEsol": 126.6, "LDA": 133.5, "HSE06": 126.5}, {"member": "+3%", "r²SCAN+rVV10": 121.5, "r²SCAN": 119.5, "PBEsol": 127.0, "LDA": 140.1, "HSE06": 123.3}], "agreement": {"margin": 2.0, "all methods": {"on_each_member's_sign": {"agree": 4, "disagree": 0}, "on_each_pair's_order": {"agree": 5, "disagree": 1}}, "r²SCAN against r²SCAN+rVV10": {"on_each_member's_sign": {"agree": 4, "disagree": 0}, "on_each_pair's_order": {"agree": 5, "disagree": 0, "too_close_to_tell": 1}, "mean_difference": 1.38, "mean_absolute_difference_as_percent_of_the_mean_size": 2.2, "mean_absolute_difference_in_changes_between_members_as_percent_of_their_mean_size": 28.3}, "PBEsol against r²SCAN+rVV10": {"on_each_member's_sign": {"agree": 4, "disagree": 0}, "on_each_pair's_order": {"agree": 5, "disagree": 0, "too_close_to_tell": 1}, "mean_difference": 4.85, "mean_absolute_difference_as_percent_of_the_mean_size": 4.3, "mean_absolute_difference_in_changes_between_members_as_percent_of_their_mean_size": 4.0}, "LDA against r²SCAN+rVV10": {"on_each_member's_sign": {"agree": 4, "disagree": 0}, "on_each_pair's_order": {"agree": 5, "disagree": 0, "too_close_to_tell": 1}, "mean_difference": 9.83, "mean_absolute_difference_as_percent_of_the_mean_size": 8.6, "mean_absolute_difference_in_changes_between_members_as_percent_of_their_mean_size": 64.5}, "HSE06 against r²SCAN+rVV10": {"on_each_member's_sign": {"agree": 4, "disagree": 0}, "on_each_pair's_order": {"agree": 5, "disagree": 0, "too_close_to_tell": 1}, "mean_difference": 4.78, "mean_absolute_difference_as_percent_of_the_mean_size": 4.2, "mean_absolute_difference_in_changes_between_members_as_percent_of_their_mean_size": 20.8}}}]}